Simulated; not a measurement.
{"series": "Paramagnetic defects on a site of O in zircon, ZrSiO₄, at the charge 0", "what_changes": "what is there (a small v is a vacancy)", "about": "These values are gathered from the members' own records, and the series may have further members that aren't given here. A pair of members is compared in the methods that have both. The methods disagree on it if two put it in opposite orders, each by more than any stated margin, and it's otherwise too close to tell if one is within that margin. Signs are counted likewise. A percentage is null where the mean size is within the margin. Agreement between methods doesn't show that they're right.", "quantities": [{"quantity": "the principal hyperfine coupling of ¹⁷O, for the shell and along the axis where it's largest in HSE06, in MHz", "methods_and_checks": ["These are calculated by DFT in VASP, in HSE06, a dielectric-dependent PBE0, r²SCAN and PBEsol, all at HSE06's static structure, with no spin–orbit coupling. Even in the hybrids, a small isotropic part can be off by tens of per cent or more for that reason, as each record's tests on radicals show. Each cell has one k-point. For the same spin density a coupling goes as 1/S. Against measured couplings, HSE06's median error in size was 7% for nuclei other than transition-metal guests' own, which passed our check, and 39% for those, which missed it: d³ and d⁵ ions were too small, and the d⁷ and d⁸ ions of Co, Ni and Cu too large."], "members": [{"member": "F_O, S = 1/2", "note": "a small coupling of Zr is rough; the PAW file's error in its metal's a is large; never the lowest charge", "HSE06": 7.09, "DD-PBE0": 6.98, "r²SCAN": 2.44, "PBEsol": 5.88}, {"member": "N_O, S = 1/2", "note": "a small coupling of Zr is rough", "HSE06": -15.3, "DD-PBE0": -15.3, "r²SCAN": -17.6, "PBEsol": -16.5}], "agreement": {"margin": 1.0, "all methods": {"on_each_member's_sign": {"agree": 2, "disagree": 0}, "on_each_pair's_order": {"agree": 1, "disagree": 0}}, "DD-PBE0 against HSE06": {"on_each_member's_sign": {"agree": 2, "disagree": 0}, "on_each_pair's_order": {"agree": 1, "disagree": 0}, "mean_difference": -0.055, "mean_absolute_difference_as_percent_of_the_mean_size": 0.5, "mean_absolute_difference_in_changes_between_members_as_percent_of_their_mean_size": 0.5}, "r²SCAN against HSE06": {"on_each_member's_sign": {"agree": 2, "disagree": 0}, "on_each_pair's_order": {"agree": 1, "disagree": 0}, "mean_difference": -3.48, "mean_absolute_difference_as_percent_of_the_mean_size": 31.0, "mean_absolute_difference_in_changes_between_members_as_percent_of_their_mean_size": 10.5}, "PBEsol against HSE06": {"on_each_member's_sign": {"agree": 2, "disagree": 0}, "on_each_pair's_order": {"agree": 1, "disagree": 0}, "mean_difference": -1.2, "mean_absolute_difference_as_percent_of_the_mean_size": 10.8, "mean_absolute_difference_in_changes_between_members_as_percent_of_their_mean_size": 0.0}}}, {"quantity": "the principal hyperfine coupling of ²⁹Si, for the shell and along the axis where it's largest in HSE06, in MHz", "methods_and_checks": ["These are calculated by DFT in VASP, in HSE06, a dielectric-dependent PBE0, r²SCAN and PBEsol, all at HSE06's static structure, with no spin–orbit coupling. Even in the hybrids, a small isotropic part can be off by tens of per cent or more for that reason, as each record's tests on radicals show. Each cell has one k-point. For the same spin density a coupling goes as 1/S. Against measured couplings, HSE06's median error in size was 7% for nuclei other than transition-metal guests' own, which passed our check, and 39% for those, which missed it: d³ and d⁵ ions were too small, and the d⁷ and d⁸ ions of Co, Ni and Cu too large."], "members": [{"member": "F_O, S = 1/2", "note": "a small coupling of Zr is rough; the PAW file's error in its metal's a is large; never the lowest charge", "HSE06": -14.8, "DD-PBE0": -14.6, "r²SCAN": -16.1, "PBEsol": -16.8}, {"member": "N_O, S = 1/2", "note": "a small coupling of Zr is rough", "HSE06": 35.9, "DD-PBE0": 36.0, "r²SCAN": 37.4, "PBEsol": 32.4}], "agreement": {"margin": 1.0, "all methods": {"on_each_member's_sign": {"agree": 2, "disagree": 0}, "on_each_pair's_order": {"agree": 1, "disagree": 0}}, "DD-PBE0 against HSE06": {"on_each_member's_sign": {"agree": 2, "disagree": 0}, "on_each_pair's_order": {"agree": 1, "disagree": 0}, "mean_difference": 0.15, "mean_absolute_difference_as_percent_of_the_mean_size": 0.6, "mean_absolute_difference_in_changes_between_members_as_percent_of_their_mean_size": 0.2}, "r²SCAN against HSE06": {"on_each_member's_sign": {"agree": 2, "disagree": 0}, "on_each_pair's_order": {"agree": 1, "disagree": 0}, "mean_difference": 0.1, "mean_absolute_difference_as_percent_of_the_mean_size": 5.5, "mean_absolute_difference_in_changes_between_members_as_percent_of_their_mean_size": 5.5}, "PBEsol against HSE06": {"on_each_member's_sign": {"agree": 2, "disagree": 0}, "on_each_pair's_order": {"agree": 1, "disagree": 0}, "mean_difference": -2.75, "mean_absolute_difference_as_percent_of_the_mean_size": 10.8, "mean_absolute_difference_in_changes_between_members_as_percent_of_their_mean_size": 3.0}}}, {"quantity": "the principal hyperfine coupling of ⁹¹Zr, for the shell and along the axis where it's largest in HSE06, in MHz", "methods_and_checks": ["These are calculated by DFT in VASP, in HSE06, a dielectric-dependent PBE0, r²SCAN and PBEsol, all at HSE06's static structure, with no spin–orbit coupling. Even in the hybrids, a small isotropic part can be off by tens of per cent or more for that reason, as each record's tests on radicals show. Each cell has one k-point. For the same spin density a coupling goes as 1/S. Against measured couplings, HSE06's median error in size was 7% for nuclei other than transition-metal guests' own, which passed our check, and 39% for those, which missed it: d³ and d⁵ ions were too small, and the d⁷ and d⁸ ions of Co, Ni and Cu too large."], "members": [{"member": "F_O, S = 1/2", "note": "a small coupling of Zr is rough; the PAW file's error in its metal's a is large; never the lowest charge", "HSE06": 165.0, "DD-PBE0": 182.0, "r²SCAN": 155.0, "PBEsol": 106.0}, {"member": "N_O, S = 1/2", "note": "a small coupling of Zr is rough", "HSE06": 15.9, "DD-PBE0": 16.0, "r²SCAN": 16.7, "PBEsol": 13.4}], "agreement": {"margin": 1.0, "all methods": {"on_each_member's_sign": {"agree": 2, "disagree": 0}, "on_each_pair's_order": {"agree": 1, "disagree": 0}}, "DD-PBE0 against HSE06": {"on_each_member's_sign": {"agree": 2, "disagree": 0}, "on_each_pair's_order": {"agree": 1, "disagree": 0}, "mean_difference": 8.55, "mean_absolute_difference_as_percent_of_the_mean_size": 9.5, "mean_absolute_difference_in_changes_between_members_as_percent_of_their_mean_size": 11.3}, "r²SCAN against HSE06": {"on_each_member's_sign": {"agree": 2, "disagree": 0}, "on_each_pair's_order": {"agree": 1, "disagree": 0}, "mean_difference": -4.6, "mean_absolute_difference_as_percent_of_the_mean_size": 6.0, "mean_absolute_difference_in_changes_between_members_as_percent_of_their_mean_size": 7.2}, "PBEsol against HSE06": {"on_each_member's_sign": {"agree": 2, "disagree": 0}, "on_each_pair's_order": {"agree": 1, "disagree": 0}, "mean_difference": -30.8, "mean_absolute_difference_as_percent_of_the_mean_size": 34.0, "mean_absolute_difference_in_changes_between_members_as_percent_of_their_mean_size": 37.9}}}]}